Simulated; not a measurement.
{"material": "amorphous Si₇₆Y₁₃Ti₆La₅ oxide", "family": "silicate, aluminate and oxynitride glasses", "design": {"Al": 0, "Mg": 0, "Sr": 0, "La": 5, "Y": 13, "Sc": 0, "Ta": 0, "Ti": 6, "nitrogen": 0}, "nominal_atomic_percent": {"Si": 26.12, "Y": 4.47, "Ti": 2.06, "La": 1.72, "O": 65.64}, "method": "One small cell of this glass, which a learned potential quenched from the melt. r²SCAN in the DFT code relaxed the atoms without spin, in a cell whose volume the potential had set, and HSE06 was run on the result. A gap lies between a cell's highest filled and lowest empty levels at Γ, so tail and defect states count. The formation energy is from the elements' crystals and O₂ and N₂ molecules, with no correction. The quench is many orders of magnitude faster than any real melt's, and the glass has no hydrogen or pores, so a deposited film may be denser or lighter. This composition may crystallise or unmix when it is really melted.", "check_against_measurements": "None of these values has been checked against measurements.", "atoms_in_the_cell": {"La": 2, "O": 53, "Si": 21, "Ti": 1, "Y": 4}, "shows_crystalline_order": false, "formation_energy_ev_per_atom": -3.086, "r2scan_gap_ev": 4.098, "hse06_gap_ev": 5.437, "relaxation": {"converged": true, "steps": 7, "energy_change_ev": -0.122, "largest_force_left_ev_per_angstrom": 0.058}, "structure_from_the_learned_potential": {"cubic_cell_side_angstrom": 10.734, "positions_angstrom": {"La": [[3.987, 10.246, 9.04], [9.441, 0.964, 5.347]], "O": [[5.964, 7.948, 9.417], [10.686, 10.401, 6.684], [9.753, 5.509, 7.265], [2.363, 1.132, 8.519], [4.306, 0.961, 6.635], [8.45, 10.379, 3.109], [8.118, 9.402, 5.665], [6.2, 2.874, 1.977], [5.835, 3.181, 6.872], [5.943, 9.81, 4.418], [4.94, 5.52, 6.257], [6.619, 5.572, 2.455], [7.952, 7.429, 7.771], [0.342, 3.772, 2.965], [1.18, 1.417, 0.089], [6.347, 8.149, 2.146], [2.189, 1.87, 2.423], [2.046, 8.959, 7.222], [7.834, 9.763, 9.082], [7.542, 4.979, 6.116], [6.884, 0.835, 6.364], [0.685, 10.073, 9.207], [10.595, 1.802, 8.519], [10.486, 7.958, 8.029], [8.376, 1.543, 9.938], [3.632, 9.092, 2.549], [9.553, 5.337, 1.381], [10.023, 6.039, 3.795], [4.323, 6.629, 3.069], [6.007, 9.243, 7.208], [4.307, 5.889, 8.788], [5.954, 3.896, 4.351], [10.149, 8.501, 3.126], [0.696, 7.625, 5.352], [2.544, 6.428, 6.855], [6.614, 0.218, 0.454], [9.244, 10.173, 0.543], [8.445, 3.289, 8.001], [7.534, 4.356, 10.55], [3.085, 3.945, 7.371], [5.656, 1.414, 8.799], [9.977, 3.741, 10.112], [3.228, 8.139, 4.968], [4.976, 6.427, 0.53], [9.29, 6.301, 9.732], [1.189, 10.221, 1.771], [1.738, 7.137, 3.019], [1.213, 2.036, 4.884], [8.396, 3.88, 3.221], [9.571, 3.214, 5.723], [10.387, 1.249, 3.037], [3.622, 0.402, 0.681], [3.488, 8.227, 9.846]], "Si": [[0.991, 0.928, 9.315], [9.004, 4.977, 10.633], [2.127, 0.713, 1.256], [3.218, 7.796, 3.362], [5.668, 1.626, 7.186], [6.995, 8.561, 8.358], [0.898, 2.282, 3.326], [2.151, 7.772, 6.095], [3.704, 5.411, 7.342], [9.753, 4.709, 2.857], [0.509, 9.346, 7.741], [6.628, 10.003, 5.858], [8.876, 4.247, 6.708], [8.01, 10.697, 10.404], [4.609, 7.094, 9.83], [6.775, 4.012, 2.945], [0.327, 7.316, 3.795], [5.555, 6.717, 2.013], [9.398, 6.796, 8.19], [9.354, 2.625, 9.15], [6.053, 4.419, 5.869]], "Ti": [[10.073, 10.28, 2.182]], "Y": [[7.924, 8.439, 3.723], [5.343, 10.241, 2.238], [6.37, 2.561, 10.616], [2.48, 2.127, 6.602]]}}, "structure_relaxed_by_dft": {"cubic_cell_side_angstrom": 10.734, "positions_angstrom": {"La": [[3.977, 10.231, 9.016], [9.406, 0.945, 5.312]], "O": [[5.972, 7.999, 9.454], [10.607, 10.376, 6.686], [9.756, 5.513, 7.276], [2.341, 1.123, 8.473], [4.3, 1.005, 6.59], [8.426, 10.353, 3.091], [8.11, 9.398, 5.677], [6.186, 2.919, 1.977], [5.845, 3.195, 6.862], [5.928, 9.816, 4.439], [4.959, 5.549, 6.244], [6.631, 5.616, 2.458], [7.958, 7.449, 7.798], [0.319, 3.68, 2.91], [1.204, 1.381, 0.068], [6.326, 8.177, 2.135], [2.194, 1.798, 2.415], [2.014, 8.987, 7.185], [7.827, 9.801, 9.101], [7.558, 4.998, 6.128], [6.878, 0.844, 6.344], [0.673, 10.063, 9.189], [10.564, 1.79, 8.538], [10.496, 7.935, 8.042], [8.353, 1.583, 9.969], [3.627, 9.105, 2.561], [9.575, 5.344, 1.389], [10.092, 5.973, 3.796], [4.321, 6.637, 3.057], [6.008, 9.259, 7.229], [4.383, 5.889, 8.784], [5.965, 3.93, 4.349], [10.129, 8.463, 3.169], [0.707, 7.588, 5.351], [2.581, 6.466, 6.906], [6.613, 0.25, 0.484], [9.265, 10.204, 0.532], [8.442, 3.321, 8.033], [7.534, 4.358, 10.586], [3.125, 3.978, 7.369], [5.66, 1.413, 8.774], [9.992, 3.746, 10.133], [3.23, 8.125, 4.962], [4.987, 6.431, 0.524], [9.257, 6.29, 9.746], [1.162, 10.184, 1.731], [1.744, 7.163, 3.006], [1.218, 2.027, 4.866], [8.391, 3.902, 3.211], [9.553, 3.211, 5.741], [10.402, 1.149, 3.046], [3.627, 0.358, 0.666], [3.487, 8.212, 9.818]], "Si": [[0.977, 0.917, 9.293], [9.017, 4.965, 10.654], [2.13, 0.659, 1.234], [3.222, 7.8, 3.359], [5.662, 1.638, 7.171], [7.006, 8.593, 8.383], [0.897, 2.21, 3.308], [2.152, 7.772, 6.098], [3.745, 5.439, 7.349], [9.778, 4.671, 2.844], [0.482, 9.344, 7.731], [6.627, 10.003, 5.872], [8.881, 4.249, 6.723], [7.999, 10.73, 10.427], [4.628, 7.106, 9.829], [6.775, 4.052, 2.94], [0.343, 7.281, 3.794], [5.55, 6.74, 2.005], [9.392, 6.785, 8.212], [9.348, 2.638, 9.171], [6.068, 4.442, 5.871]], "Ti": [[10.078, 10.201, 2.177]], "Y": [[7.908, 8.45, 3.738], [5.332, 10.235, 2.263], [6.342, 2.6, 10.614], [2.482, 2.171, 6.588]]}}, "run_times": ["a learned potential's quench at 7 K/ps in LAMMPS, 4 melts to a run, 4 runs (399 to 401 atoms): 3,864 to 3,896 s each on 4 vCPUs (AMD EPYC).", "a learned potential's quench of 6 small cells in LAMMPS (79 atoms): 203 s on 4 vCPUs (AMD EPYC).", "r²SCAN relaxation, 6 runs (79 to 81 atoms): 48 to 97 s each on 16 vCPUs (AMD EPYC).", "r²SCAN single point, 6 runs (79 to 81 atoms): 7 to 12 s each on 16 vCPUs (AMD EPYC).", "HSE06 single point, 6 runs (79 to 81 atoms): 14 to 25 s each on 16 vCPUs (AMD EPYC)."]}